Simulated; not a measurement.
{"series": "Adsorption of BCl3 on α-Al₂O₃(0001), beyond DFT", "what_changes": "how the surface is ended", "about": "These values are gathered from the members' own records, and the series may have further members that aren't given here. A pair of members is compared in the methods that have both. The methods disagree on it if two put it in opposite orders, each by more than any stated margin, and it's otherwise too close to tell if one is within that margin. Signs are counted likewise. A percentage is null where the mean size is within the margin. Agreement between methods doesn't show that they're right.", "quantities": [{"quantity": "adsorption energy, in eV", "methods_and_checks": ["Plane-wave PAW DFT, with one adsorbate in a periodic slab's cell. A learned potential proposed the poses, r²SCAN+rVV10 relaxed the best, and the other functionals took its lowest structure, which they relaxed again on metals and left as it was elsewhere, so another form may be lower in them. Each value is for the lowest structure found in which the adsorbate stays whole, counted from the clean slab and the free adsorbate, and is negative for binding. A member that reacted in every start, or in effect in its lowest structure, is missing. Reactions weren't searched for and no barrier was calculated, so a member with no remark on a lower product may be only metastable too. Members can also differ in their cell, as each one's coverage shows, and unlike surfaces in their slab's thickness and in how fully they're ended. The methods beyond DFT are single points on r²SCAN+rVV10's structures. The RPA takes the whole slab and PBEsol's orbitals, and rSE adds renormalised single excitations. A CCSD(T)-corrected value is RPA+rSE's on the slab, or failing that r²SCAN+rVV10's, plus CCSD(T)'s difference from it on a capped cluster."], "members": [{"member": "bare α-Al₂O₃(0001)", "note": "0.7 per nm²; B bonded to the surface's O at 1.39 Å, with 1 Al–O bond of the slab opened; the search also met a lower product of a reaction, at -2.92 eV in r²SCAN+rVV10; in r²SCAN+rVV10 its class is unchecked against measurements; in RPA+rSE its class is unchecked against measurements", "RPA+rSE": -1.89, "RPA": -1.74, "r²SCAN+rVV10": -2.08, "rev-vdW-DF2": -1.94, "RPBE-D3": -1.8, "HSE06-D3": -2.13, "ωB97M-V": -2.09}, {"member": "fluorinated α-Al₂O₃(0001), with 15.3 bridging F per nm²", "note": "0.7 per nm²; no bond to the surface; in r²SCAN+rVV10 its class is unchecked against measurements; in RPA+rSE its class is unchecked against measurements", "RPA+rSE": -0.25, "RPA": -0.2, "r²SCAN+rVV10": -0.31, "rev-vdW-DF2": -0.26, "RPBE-D3": -0.29, "HSE06-D3": -0.39, "ωB97M-V": -0.34}, {"member": "hydroxylated α-Al₂O₃(0001), with 15.3 bridging OH per nm²", "note": "0.7 per nm²; B bonded to the surface's O at 1.47 Å, hydrogen-bonded, with 1 Al–O bond of the slab opened; in r²SCAN+rVV10 its class is unchecked against measurements; in RPA+rSE its class is unchecked against measurements", "RPA+rSE": -1.35, "RPA": -1.22, "r²SCAN+rVV10": -1.49, "rev-vdW-DF2": -1.41, "RPBE-D3": -1.31, "HSE06-D3": -1.65, "ωB97M-V": -1.53}], "agreement": {"margin": 0.05, "all methods": {"on_each_member's_sign": {"agree": 3, "disagree": 0}, "on_each_pair's_order": {"agree": 3, "disagree": 0}}, "RPA against RPA+rSE": {"on_each_member's_sign": {"agree": 3, "disagree": 0}, "on_each_pair's_order": {"agree": 3, "disagree": 0}, "mean_difference": 0.11, "mean_absolute_difference_as_percent_of_the_mean_size": 9.5, "mean_absolute_difference_in_changes_between_members_as_percent_of_their_mean_size": 6.1}, "r²SCAN+rVV10 against RPA+rSE": {"on_each_member's_sign": {"agree": 3, "disagree": 0}, "on_each_pair's_order": {"agree": 3, "disagree": 0}, "mean_difference": -0.13, "mean_absolute_difference_as_percent_of_the_mean_size": 11.2, "mean_absolute_difference_in_changes_between_members_as_percent_of_their_mean_size": 7.9}, "rev-vdW-DF2 against RPA+rSE": {"on_each_member's_sign": {"agree": 3, "disagree": 0}, "on_each_pair's_order": {"agree": 3, "disagree": 0}, "mean_difference": -0.04, "mean_absolute_difference_as_percent_of_the_mean_size": 3.4, "mean_absolute_difference_in_changes_between_members_as_percent_of_their_mean_size": 3.0}, "RPBE-D3 against RPA+rSE": {"on_each_member's_sign": {"agree": 3, "disagree": 0}, "on_each_pair's_order": {"agree": 3, "disagree": 0}, "mean_difference": 0.03, "mean_absolute_difference_as_percent_of_the_mean_size": 4.9, "mean_absolute_difference_in_changes_between_members_as_percent_of_their_mean_size": 7.9}, "HSE06-D3 against RPA+rSE": {"on_each_member's_sign": {"agree": 3, "disagree": 0}, "on_each_pair's_order": {"agree": 3, "disagree": 0}, "mean_difference": -0.227, "mean_absolute_difference_as_percent_of_the_mean_size": 19.5, "mean_absolute_difference_in_changes_between_members_as_percent_of_their_mean_size": 9.8}, "ωB97M-V against RPA+rSE": {"on_each_member's_sign": {"agree": 3, "disagree": 0}, "on_each_pair's_order": {"agree": 3, "disagree": 0}, "mean_difference": -0.157, "mean_absolute_difference_as_percent_of_the_mean_size": 13.5, "mean_absolute_difference_in_changes_between_members_as_percent_of_their_mean_size": 6.7}}}]}